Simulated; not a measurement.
{"formula": "Mn2Pd9Ga", "space_group": "P4/mmm", "property": "Bader charges", "method": {"name": "r²SCAN, with Bader's analysis of the density", "program": "our DFT code", "known_error": "In our tests on over 100 crystals, our DFT code's and VASP's mean charges of an element differed by 0.01 e in the median, and by about 0.3 e at most, in perchlorates, where our DFT code's match a calculation with all the electrons."}, "notes": ["Sites are numbered by element in the order of the structure's list, and are given only where an element's atoms differ by 0.05 e or more.", "A Bader charge is not an oxidation state: in a salt it's usually smaller, and in an alloy it also counts how the atoms share the space.", "Our own script averages the atoms' charges, and gives any maximum of the density on a bond between two like atoms of a non-metal or metalloid to those atoms.", "Electrons between the atoms, as in an electride, count as an atom's unless the density has a maximum there.", "The remaining notes are on the crystal's structure and ground state.", "r²SCAN can give a metal moments that are too large, or that the real one lacks, and can choose the wrong order."], "caution": "The crystal's structure or ground state is in some doubt; see the notes after the results.", "values": {"mean_charges_e": {"Mn": 0.97, "Pd": -0.29, "Ga": 0.69}, "charges_of_unlike_sites_e": {"Pd1": -0.21, "Pd2": -0.32, "Pd3": -0.32, "Pd4": -0.28}, "mean_basin_volumes_Å3": {"Mn": 10.8, "Pd": 16.0, "Ga": 11.9}}, "structure": {"cell": {"a": 3.908, "c": 11.605}, "sites": [["Mn", "2g", 0, 0, 0.3316], ["Pd", "1c", 0.5, 0.5, 0], ["Pd", "2e", 0, 0.5, 0.5], ["Pd", "2h", 0.5, 0.5, 0.3328], ["Pd", "4i", 0, 0.5, 0.1645], ["Ga", "1a", 0, 0, 0]], "relaxed_in": "r²SCAN", "starting_structure": "a guess, made by putting other elements into a known structure and scaling its cell"}, "ground_state": {"method": "r²SCAN", "program": "our DFT code", "energy_above_hull_meV_per_atom": 19, "magnetic_order": "ferromagnetic", "kind_of_order_is_decided_in_this_method": false}, "notes_on_the_results": {"notes": ["The remaining notes are on the crystal's structure and ground state.", "The magnetic order is undecided, since the lowest states are too close to rank with confidence."]}, "run_times": {"this_property": ["Our DFT code, r²SCAN single point with Bader charges (12 atoms, 648 k-points, spin-polarised): 26 s on 16 vCPUs (AMD EPYC)."]}}